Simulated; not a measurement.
{"series": "Adsorption of the chlorosilanes on θ-TaN(0001), with a full layer of NH in the places of the next N, beyond DFT", "what_changes": "the number of Cl", "about": "These values are gathered from the members' own records, and the series may have further members that aren't given here. A pair of members is compared in the methods that have both. The methods disagree on it if two put it in opposite orders, each by more than any stated margin, and it's otherwise too close to tell if one is within that margin. Signs are counted likewise. A percentage is null where the mean size is within the margin. Agreement between methods doesn't show that they're right.", "quantities": [{"quantity": "adsorption energy, in eV", "methods_and_checks": ["Plane-wave PAW DFT, with one adsorbate in a periodic slab's cell. A learned potential proposed the poses, r²SCAN+rVV10 relaxed the best, and the other functionals took its lowest structure, which they relaxed again on metals and left as it was elsewhere, so another form may be lower in them. Each value is for the lowest structure found in which the adsorbate stays whole, counted from the clean slab and the free adsorbate, and is negative for binding. A member that reacted in every start, or in effect in its lowest structure, is missing. Reactions weren't searched for and no barrier was calculated, so a member with no remark on a lower product may be only metastable too. Members can also differ in their cell, as each one's coverage shows, and unlike surfaces in their slab's thickness and in how fully they're ended. The methods beyond DFT are single points on r²SCAN+rVV10's structures. The RPA takes the whole slab and PBEsol's orbitals, and rSE adds renormalised single excitations. A CCSD(T)-corrected value is RPA+rSE's on the slab, or failing that r²SCAN+rVV10's, plus CCSD(T)'s difference from it on a capped cluster."], "members": [{"member": "SiH4", "note": "1.1 per nm²; no bond to the surface; in r²SCAN+rVV10 its class is unchecked against measurements; in RPA its class is unchecked against measurements", "RPA": -0.16, "r²SCAN+rVV10": -0.22, "rev-vdW-DF2": -0.2, "vdW-DF2": -0.22}, {"member": "SiCl4", "note": "1.1 per nm²; no bond to the surface; in r²SCAN+rVV10 its class is unchecked against measurements; in RPA its class is unchecked against measurements", "RPA": -0.33, "r²SCAN+rVV10": -0.42, "rev-vdW-DF2": -0.36, "vdW-DF2": -0.4}], "agreement": {"margin": 0.05, "all methods": {"on_each_member's_sign": {"agree": 2, "disagree": 0}, "on_each_pair's_order": {"agree": 1, "disagree": 0}}, "r²SCAN+rVV10 against RPA": {"on_each_member's_sign": {"agree": 2, "disagree": 0}, "on_each_pair's_order": {"agree": 1, "disagree": 0}, "mean_difference": -0.075, "mean_absolute_difference_as_percent_of_the_mean_size": 30.6, "mean_absolute_difference_in_changes_between_members_as_percent_of_their_mean_size": 17.6}, "rev-vdW-DF2 against RPA": {"on_each_member's_sign": {"agree": 2, "disagree": 0}, "on_each_pair's_order": {"agree": 1, "disagree": 0}, "mean_difference": -0.035, "mean_absolute_difference_as_percent_of_the_mean_size": 14.3, "mean_absolute_difference_in_changes_between_members_as_percent_of_their_mean_size": 5.9}, "vdW-DF2 against RPA": {"on_each_member's_sign": {"agree": 2, "disagree": 0}, "on_each_pair's_order": {"agree": 1, "disagree": 0}, "mean_difference": -0.065, "mean_absolute_difference_as_percent_of_the_mean_size": 26.5, "mean_absolute_difference_in_changes_between_members_as_percent_of_their_mean_size": 5.9}}}]}